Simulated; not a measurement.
{"formula": "Ca5Pd4", "space_group": "Pnma", "property": "Bader charges", "method": {"name": "r²SCAN, with Bader's analysis of the density", "program": "our DFT code", "known_error": "In our tests on over 100 crystals, our DFT code's and VASP's mean charges of an element differed by 0.01 e in the median, and by about 0.3 e at most, in perchlorates, where our DFT code's match a calculation with all the electrons."}, "notes": ["Sites are numbered by element in the order of the structure's list, and are given only where an element's atoms differ by 0.05 e or more.", "A Bader charge is not an oxidation state: in a salt it's usually smaller, and in an alloy it also counts how the atoms share the space.", "Our own script averages the atoms' charges, and gives any maximum of the density on a bond between two like atoms of a non-metal or metalloid to those atoms.", "Electrons between the atoms, as in an electride, count as an atom's unless the density has a maximum there."], "caution": "The crystal's structure or ground state is in some doubt; see the notes after the results.", "structure": {"cell": {"a": 7.537, "b": 14.851, "c": 7.798}, "sites": [["Ca", "4c", 0.1663, 0.25, 0.0103], ["Ca", "8d", 0.0092, 0.5959, 0.68], ["Ca", "8d", 0.1747, 0.621, 0.1696], ["Pd", "4c", 0.0332, 0.25, 0.6091], ["Pd", "4c", 0.285, 0.25, 0.3635], ["Pd", "8d", 0.162, 0.0416, 0.9714]], "relaxed_in": "r²SCAN", "starting_structure": "a guess, made by putting other elements into another crystal's structure, and relaxing or resizing it with learned potentials"}, "values": {"mean_charges_e": {"Ca": 1.32, "Pd": -1.65}, "charges_of_unlike_sites_e": {"Ca1": 1.29, "Ca2": 1.35, "Ca3": 1.31, "Pd1": -1.62, "Pd2": -1.58, "Pd3": -1.7}, "mean_basin_volumes_Å3": {"Ca": 15.0, "Pd": 35.8}}, "ground_state": {"method": "r²SCAN", "program": "our DFT code", "energy_above_hull_meV_per_atom": 1, "magnetic_order": "none"}, "notes_on_the_results": {"notes": ["The remaining notes are on the crystal's structure and ground state.", "Learned potentials relaxed some other structures of this formula and put them higher, and DFT didn't calculate them, so one may still be lower."]}, "run_times": {"this_property": ["Our DFT code, r²SCAN single point with Bader charges (36 atoms, 120 k-points): 31 s on 16 vCPUs (AMD EPYC)."]}}